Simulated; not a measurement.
{"formula": "Ba4Au9In13", "space_group": "P-6m2", "property": "Bader charges", "method": {"name": "r²SCAN, with Bader's analysis of the density", "program": "our DFT code", "known_error": "In our tests on over 100 crystals, our DFT code's and VASP's mean charges of an element differed by 0.01 e in the median, and by about 0.3 e at most, in perchlorates, where our DFT code's match a calculation with all the electrons."}, "notes": ["Sites are numbered by element in the order of the structure's list, and are given only where an element's atoms differ by 0.05 e or more.", "A Bader charge is not an oxidation state: in a salt it's usually smaller, and in an alloy it also counts how the atoms share the space.", "Our own script averages the atoms' charges, and gives any maximum of the density on a bond between two like atoms of a non-metal or metalloid to those atoms.", "Electrons between the atoms, as in an electride, count as an atom's unless the density has a maximum there.", "The values leave out spin–orbit coupling."], "values": {"mean_charges_e": {"Ba": 1.3, "Au": -1.1, "In": 0.36}, "charges_of_unlike_sites_e": {"Au1": -1.18, "Au2": -0.93, "Au3": -1.19, "In1": 0.08, "In2": 0.34, "In3": 0.46, "In4": 0.36}, "mean_basin_volumes_Å3": {"Ba": 27.4, "Au": 28.0, "In": 22.5}}, "structure": {"cell": {"a": 12.802, "c": 4.613}, "sites": [["Ba", "1a", 0, 0, 0], ["Ba", "3k", 0.4627, 0.5373, 0.5], ["Au", "3j", 0.2099, 0.7901, 0], ["Au", "3j", 0.5831, 0.4169, 0], ["Au", "3k", 0.8764, 0.1236, 0.5], ["In", "1c", "1/3", "2/3", 0], ["In", "3k", 0.1329, 0.8671, 0.5], ["In", "3k", 0.7484, 0.2516, 0.5], ["In", "6l", 0.3251, 0.0431, 0]], "relaxed_in": "r²SCAN", "starting_structure": "a guess, made by putting other elements into another crystal's structure, and relaxing or resizing it with learned potentials"}, "ground_state": {"method": "r²SCAN", "program": "our DFT code", "energy_above_hull_meV_per_atom": 0, "magnetic_order": "none"}, "run_times": {"this_property": ["Our DFT code, r²SCAN single point with Bader charges (26 atoms, 176 k-points): 65 s on 16 vCPUs (Intel Xeon)."]}}